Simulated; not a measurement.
{"reaction": "Ir(CH3O)F5 + CH3OH → Ir(CH3O)2F4 + HF", "what": "Protolysis in the gas: the CH3O of CH3OH takes the place of F on Ir, and that leaves with its H.", "about": "One reaction of two uncharged molecules in the gas. The first is a precursor for atomic layer or chemical vapour deposition, a fragment of one or the product of its earlier exchanges, and the other a co-reactant, etchant, by-product or radical that it may meet. Such reactions run where doses overlap, and are only analogues of those on a surface. The reaction was listed by rule, so the same pair may react faster in another way, and its molecules may never have been made. Each is taken as a monomer, though some, such as BH3 and many of Al's, dimerise. Formulas show which atoms are joined, and no multiple bonds.", "method": {"program": "PySCF 2.15.1, in Gaussian basis sets with density fitting. Elements beyond Kr have scalar-relativistic core potentials, and lighter ones no relativity.", "search": "The learned potential OrbMol-v2 searched each molecule's shapes, conformers and spins. It sought the path from random guesses with the bonds half made, and by drawing the free molecules together, and followed each saddle down on both sides. Isomers of one complex are taken to interconvert freely.", "structures": "The lowest few forms of each molecule and the lowest path's saddles were relaxed in ωB97X-D3(BJ), in def2-TZVP with def2-SVP on C and H. So were that path's intermediates, and the reactants' complex and the deepest one where the potential binds them by over 34 kJ/mol, in one whole spin. That functional also gave the harmonic vibrations (by finite differences), the dipoles, the Mayer bond orders and the Hirshfeld charges, whose free atoms are spherical, spin-restricted Hartree–Fock ones.", "energies": "Single points on those structures in def2-TZVPD, with no counterpoise correction. ωB97M-V is the main method, and each molecule has the spin that is lowest in it. Open shells are unrestricted, and so is a singlet saddle, pair's complex or molecule with a partly filled d shell, where ωB97X-D3(BJ) finds that lower. Those states were tested for stability only in that functional, from which the others start. The d⁰ molecules of Cr, Ru and Os were tested too, unless a doubt says otherwise, but are taken as open shells only where all four functionals prefer that by 8 kJ/mol or more, since exact exchange favours it. Other singlet molecules are restricted and untested. r²SCAN has no exact exchange, and usually puts barriers too low. Spin–orbit coupling is left out, but for the levels of free O, OH and halogen atoms, which are from separate first-order PBE0 runs in our DFT code.", "thermal_terms": "Ideal gases at 1 bar, of rigid rotors with unscaled harmonic vibrations, each in one conformer. The entropy of modes under about 100 cm⁻¹ is damped by Grimme's formula. All the methods share these terms.", "rates": "Transition-state theory from the free reactants over each saddle, with Eckart's tunnelling. That is in series with their meeting, as hard spheres 5 Å across, and with the products' parting, by detailed balance with such a meeting (or for a single product, with its falling apart at kT/h). They're forward rates, in the limit of high pressure, with any complex in a steady state. An error of 10 kJ/mol changes one eightfold at 300 °C. The shared entropies' error can be tenfold too, and isn't in the spread."}, "known_errors": ["Against measurements on small molecules, ωB97M-V missed three of our five marks. Its reaction enthalpies are off by 7 kJ/mol on average (8%) in 27 cases with no transition metal, which passed, and by 20 (24%) in 14 with one, which missed. Its 16 rates of abstraction are off threefold on average, which passed. Its 12 other rates are off twentyfold, and their changes between like cases by 106%, which missed. The worst are its only two of transition metals: Ti(NMe2)4 with NH3 is ten million times too slow, for no known reason, and Fe(CO)4 with H2, which changes spin, 20,000 times too fast. Its 20 activation energies are off by 7 kJ/mol (42%), which missed. In that order CCSD(T), which lacks that Ti case, is off by 6%, 16%, elevenfold, eightfold and 21%. Four more cases have no calculated rate. Nearly all the rates are of silanes and germanes, and none is of Mo, W, Ru, Rh or Ir, nor of an exchange between centres, a silylation, an addition to an oxo or a transfer of O.", "In 47 random cases with a rate, most of them small, a separate search from other random starts gave one over ten times higher in 1 (2%), by 300,000 times, and over ten times lower in 2.", "DFT refines only the potential's lowest saddle for a stage, unless that fails. "], "molecules": {"Ir(CH3O)F5": {"spin": "quartet", "other_spins_over_it_kJ_mol": {"doublet, as one determinant that mixes spins (⟨S²⟩ is 1.69 in ωB97M-V), so the pure spin's gap can be far from this": {"ωB97M-V": 34.4, "PW6B95-D3(BJ)": 33.3, "PBE0-D3(BJ)": 36.8, "r²SCAN-D4": 39.2}}, "reacting_bonds": ["Ir–F 1.86 Å, order 0.87"], "charges_e": ["Ir +0.81"], "dipole_D": 4.83, "symmetry_number": 1}, "CH3OH": {"spin": "singlet", "reacting_bonds": ["H–O 0.96 Å, order 0.98"], "dipole_D": 1.78, "symmetry_number": 1}, "Ir(CH3O)2F4": {"spin": "quartet", "other_spins_over_it_kJ_mol": {"doublet, as one determinant that mixes spins (⟨S²⟩ is 1.39 in ωB97M-V), so the pure spin's gap can be far from this": {"ωB97M-V": 21.6, "PW6B95-D3(BJ)": 23.6, "PBE0-D3(BJ)": 28.1, "r²SCAN-D4": 25.4}}, "reacting_bonds": ["Ir–O 1.88 Å, order 1.03"], "charges_e": ["Ir +0.71"], "dipole_D": 2.69, "symmetry_number": 2}, "HF": {"spin": "singlet", "reacting_bonds": ["H–F 0.93 Å, order 0.97"], "dipole_D": 1.9, "symmetry_number": 1}}, "reaction_enthalpy_at_298_K_kJ_mol": {"ωB97M-V": -54.6, "PW6B95-D3(BJ)": -58.5, "PBE0-D3(BJ)": -54.5, "r²SCAN-D4": -48.6, "range": "9.9 kJ/mol, 18% of their mean size", "signs": "agree"}, "of_which_zero_point_kJ_mol": -7.8, "reaction_entropy_at_298_K_J_mol_K": -28.2, "ωB97M-V_reaction_free_energy_at_1_bar_kJ_mol": {"100 °C": -44.0, "200 °C": -41.3, "300 °C": -38.8, "400 °C": -36.5}, "paths": [{"whole_spin": "quartet", "tries": 232, "path": "The lowest found. A lower one may exist.", "stages": [{"no_saddle_in_DFT": "The potential has one between the reactants' complex and an intermediate that of the reacting bonds has only the old Ir–F and the new H–F. DFT converged one from it, but its descents didn't reach those minima.", "electronic_energy_of_the_potentials_saddle_over_the_free_reactants_kJ_mol": {"ωB97M-V": 11.7, "PW6B95-D3(BJ)": -5.9, "PBE0-D3(BJ)": -1.2, "r²SCAN-D4": -26.9, "range": "38.6 kJ/mol, 338% of their mean size", "signs": "differ"}}, {"imaginary_mode_cm-1": "134i", "enthalpy_over_the_free_reactants_at_298_K_kJ_mol": {"ωB97M-V": 52.1, "PW6B95-D3(BJ)": 66.7, "PBE0-D3(BJ)": 81.1, "r²SCAN-D4": 108.0, "range": "55.9 kJ/mol, 73% of their mean size", "signs": "agree"}, "of_which_zero_point_kJ_mol": -8.3, "entropy_at_298_K_J_mol_K": -142.5, "parting": ["Ir–F 2.64 Å, order 0.14", "H–O 1.80 Å, order 0.04"], "forming": ["Ir–O 2.74 Å, order 0.09", "H–F 0.94 Å, order 0.92"], "charge_on_the_first_reactants_atoms_e": -0.33, "spin_on_them": 1.99, "structure_Å": "Ir 0.00 0.00 0.00; C 2.33 0.36 -1.49; H 2.84 -0.39 -0.87; H 1.87 -0.13 -2.36; H 3.03 1.15 -1.81; O 1.33 1.03 -0.72; F 0.14 0.96 1.62; F -0.16 -1.01 -1.58; F -1.30 1.18 -0.61; F -2.35 -1.21 -0.01; F 1.27 -1.24 0.66; C -0.26 -1.48 3.21; H 0.74 -1.85 2.90; H -0.70 -2.08 4.02; H -0.06 -0.44 3.51; O -1.05 -1.43 2.09; H -2.35 -1.58 0.86"}], "lowest_complexes_found": [{"what": "the products' complex", "enthalpy_over_the_free_reactants_at_298_K_kJ_mol": {"ωB97M-V": -80.3, "PW6B95-D3(BJ)": -82.0, "PBE0-D3(BJ)": -77.3, "r²SCAN-D4": -73.2, "range": "8.8 kJ/mol, 11% of their mean size", "signs": "agree"}, "entropy_at_298_K_J_mol_K": -145.8, "parting": ["Ir–F 3.62 Å, order 0.04", "H–O 2.73 Å, order 0.00"], "forming": ["Ir–O 1.89 Å, order 0.99", "H–F 0.94 Å, order 0.92"], "charge_on_the_first_reactants_atoms_e": -0.28, "spin_on_them": 2.38}, {"what": "a partly reacted form", "enthalpy_over_the_free_reactants_at_298_K_kJ_mol": {"ωB97M-V": -36.5, "PW6B95-D3(BJ)": -17.4, "PBE0-D3(BJ)": -13.3, "r²SCAN-D4": 17.9, "range": "54.4 kJ/mol, 256% of their mean size", "signs": "differ"}, "entropy_at_298_K_J_mol_K": -153.6, "parting": ["Ir–F 2.09 Å, order 0.34", "H–O 1.33 Å, order 0.36"], "forming": ["Ir–O 3.74 Å, order 0.00", "H–F 1.06 Å, order 0.64"], "charge_on_the_first_reactants_atoms_e": -0.39, "spin_on_them": 2.0}]}], "rates": {"°C": [100, 200, 300, 400], "log10_rate_constant_cm3_per_molecule_and_s": {"ωB97M-V": [-21.2, -19.6, -18.4, -17.6], "PW6B95-D3(BJ)": [-23.3, -21.2, -19.8, -18.7], "PBE0-D3(BJ)": [-25.3, -22.8, -21.1, -19.9], "r²SCAN-D4": [-29.1, -25.7, -23.5, -21.9], "range": [7.9, 6.1, 5.1, 4.3]}, "ωB97M-V_log10_chance_per_collision": [-11.8, -10.2, -9.1, -8.3], "ωB97M-V_limited_at_300_°C_by": "a saddle", "ωB97M-V_tunnelling_factor_at_the_highest_saddle": [1.0, 1.0, 1.0, 1.0]}, "doubts": ["An open 5d shell has strong spin–orbit coupling, which is left out, and can move these energies by tens of kJ/mol.", "Some of these results are doubtful; see the notes after them."], "notes_on_the_results": {"doubts": ["A stage of the quartet path has no saddle in DFT, and its rate takes that stage to be no bottleneck."]}, "run_times": ["search over shapes, conformers and spins, with the learned potential OrbMol-v2, 4 runs (2 to 15 atoms): 12 to 88 s each on 4 vCPUs (AMD EPYC, Intel Xeon).", "ωB97X-D3(BJ) relaxations and vibrations, and single points in four functionals, in PySCF (11 atoms): 3,830 s on 8 vCPUs (AMD EPYC).", "ωB97X-D3(BJ) relaxations and vibrations, and single points in four functionals, in PySCF, 2 runs (2 to 6 atoms): 10 to 31 s each on 4 vCPUs (AMD EPYC).", "ωB97X-D3(BJ) relaxations and vibrations, and single points in four functionals, in PySCF (15 atoms): 11,028 s on 16 vCPUs (Intel Xeon).", "search for a reaction's path, with the learned potential OrbMol-v2, 2 runs (17 atoms): 674 to 706 s each on 16 vCPUs (AMD EPYC).", "ωB97X-D3(BJ) saddle search and vibrations, and single points in four functionals, in PySCF, 2 runs (17 atoms): 2,797 to 8,904 s each on 16 vCPUs (AMD EPYC, Intel Xeon).", "ωB97X-D3(BJ) relaxation of a complex, its vibrations, and single points in four functionals, in PySCF, 2 runs (17 atoms): 4,360 to 4,680 s each on 16 vCPUs (AMD EPYC, Intel Xeon).", "ωB97X-D3(BJ) relaxation of a complex, in PySCF (17 atoms): 1,475 s on 16 vCPUs (AMD EPYC)."]}